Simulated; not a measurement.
{"material": "F-43m GaN(110) on Pnma SrZnO₂(001)", "family": "junctions of semiconductors and insulators", "design": {"substrate": "SrZnO2", "film": "GaN F-43m", "fit": 1}, "method": "One abrupt interface between two stoichiometric slabs in vacuum, at 0 K, with the film strained to the substrate. Indices are on the axes of each space group's standard setting. Each crystal was relaxed beforehand in r²SCAN+rVV10 in VASP. The learned potential PET-MAD ranked its faces and endings, and with D3 chose the arrangement, and but for magnetic metals and some other magnets set the film's thinning and inner displacements and each slab's far face, which DFT holds as they are. r²SCAN+rVV10 in our DFT code (PAW, 480 eV, dipole correction) relaxed up to 6 Å on each side of the interface, and the same atoms of each slab alone, for up to three pairs of endings. The values are those of the pair with the highest work of separation less the cost of its two cuts, which is the potential's less what the bare slabs gain in DFT. Band edges are those of the unstrained bulk crystals in HSE06, plus any spin–orbit shift from r²SCAN in VASP, lined up by the atoms' potentials in each slab's middle, and followed to the interface along any field there.", "check_against_measurements": {"summary": "The valence offsets were compared with published measurements on 103 pairs, whatever face was measured, and the conduction offsets on 40, many of them derived from measured gaps. They were 0.91 and 0.93 eV off (root mean square). Half of the valence offsets were within 0.38 eV, but 19 missed by over 1 eV, and the worst by 3.9 eV. Sorted afterwards, those with a face that is said to be made neutral by a partly filled plane, or with a warning of a field, did no better than predicting no change, and those with a gap of over 6 eV were about 1.2 eV off. The work and the dipole are unchecked. About a fifth of the library was added after this comparison: most of its magnets, ordered alloys and semimetals, every crystal of over 24 atoms, and those with Pr, Nd or a noble gas.", "properties": {"valence offset": {"bar": "missed, with a mean error in a change of 0.92 eV, against a bar of 0.35 and 1.76 for predicting no change", "least_change_taken_as_resolved": "0.95 eV"}, "conduction offset": {"bar": "missed, with a mean error in a change of 0.70 eV, against a bar of 0.35 and 1.42 for predicting no change", "least_change_taken_as_resolved": "0.95 eV"}}}, "known_limit": "Our DFT code often warns that a k-mesh, which is shifted off Γ, lacks the crystal's symmetry. For 107 bulk crystals with that warning, the HSE06 gaps were within 0.1 eV of VASP's. Its effect on the slabs is untested.", "warnings": ["Nothing tests how far the two crystals would react in time, or whether this interface could be grown. Other faces, endings or oxygen contents can give very different values."], "caution": "Some of these results are doubtful; see the notes after them.", "substrate": {"formula": "SrZnO2", "space_group": "Pnma", "lattice_lengths_A": [5.791, 3.333, 11.318], "face": "(001)", "cells_in_the_ending": 1, "outer_planes_before_relaxing": "O, SrZn at 1.0 Å, O₂ at 2.4 Å", "on_the_relaxed_bare_face": "each element's outermost atom lies at a depth of 0.0 Å for O, 0.7 Å for Zn and 1.0 Å for Sr", "hse06_gap_eV": 3.86, "r2scan_rvv10_gap_without_spin_orbit_coupling_eV": 2.74, "spin_orbit_coupling_included": true, "bare_ionisation_energy_eV": 6.43, "bare_electron_affinity_eV": 2.57}, "film": {"formula": "GaN", "space_group": "F-43m", "lattice_lengths_A": [4.497, 4.497, 4.497], "face": "(110)", "cells_in_the_ending": 1, "outer_planes_before_relaxing": "GaN, GaN at 1.6 Å", "on_the_relaxed_bare_face": "each element's outermost atom lies at a depth of 0.0 Å for N and 0.2 Å for Ga", "note": "The lattice lengths are the unstrained crystal's, and the bare levels the strained film's.", "hse06_gap_eV": 3.0, "r2scan_rvv10_gap_without_spin_orbit_coupling_eV": 2.14, "spin_orbit_coupling_included": true, "bare_ionisation_energy_eV": 6.61, "bare_electron_affinity_eV": 3.6}, "fit": "4 cells of GaN(110) on 3 of SrZnO₂(001), with [1-10] along [010], in 57.9 Å² and 192 atoms; the film is strained by +4.8% and −3.4% in the plane and +0.8% along its normal", "values": {"valence_offset_eV": 0.74, "conduction_offset_eV": -0.12, "work_of_separation_J_per_m2": 1.98, "shortest_distance_across_A": 1.86, "interface_dipole_eV": 0.91, "alignment": "between types I and II, as the two conduction edges are nearly level"}, "standard_errors": {}, "definitions": {"valence_offset_eV": "The film's valence edge less the substrate's.", "conduction_offset_eV": "The film's conduction edge less the substrate's.", "work_of_separation_J_per_m2": "The energy to part the interface into two relaxed slabs, with the film still strained.", "shortest_distance_across_A": "The shortest distance between an atom of the substrate and one of the film.", "interface_dipole_eV": "How far joining raises the film's levels against the substrate's, from where a common vacuum level puts them."}, "search": ["the learned potential PET-MAD, with D3's dispersion, relaxed 32 placings, and has a work of separation of 1.99 J/m² for this one", "SrZnO₂ ends, before relaxing and in one cell of its face, in O, SrZn at 1.0 Å, O₂ at 2.4 Å", "GaN ends, before relaxing and in one cell of its face, in GaN, GaN at 1.6 Å"], "other_endings": [], "bonding": "shortest distance across 1.86 Å (Ga–O, the film's atom first); contacts within 1.17 times their covalent radii and 0.7 Å of both atoms' shortest: Ga–O 5.2 per nm² at 1.86–1.91 Å, N–Sr 6.9 per nm² at 2.95–3.04 Å, Ga–Sr 1.7 per nm² at 3.08 Å", "structure": {"cell_A": [[3.333, 0.0, 0.0], [0.0, 17.373, 0.0], [0.0, 0.0, 53.76]], "symbols": "O Zn Sr O O Sr Zn O O Zn Sr O O Sr Zn O O Zn Sr O O Sr Zn O O Zn Sr O O Sr Zn O O Zn Sr O O Sr Zn O O Zn Sr O O Sr Zn O O Zn Sr O O Sr Zn O O Zn Sr O O Sr Zn O O Zn Sr O O Sr Zn O O Zn Sr O O Sr Zn O O Zn Sr O O Sr Zn O O Zn Sr O O Sr Zn O Ga N Ga N Ga N Ga N Ga N Ga N Ga N Ga N Ga N Ga N Ga N Ga N Ga N Ga N Ga N Ga N Ga N Ga N Ga N Ga N Ga N Ga N Ga N Ga N Ga N Ga N Ga N Ga N Ga N Ga N Ga N Ga N Ga N Ga N Ga N Ga N Ga N Ga N Ga N Ga N Ga N Ga N Ga N Ga N Ga N Ga N Ga N Ga N", "substrate_atoms": 96, "positions_from_the_learned_potential_A": [[2.5, 4.41, 6.66], [0.83, 3.94, 7.36], [2.5, 0.88, 7.61], [0.83, 2.44, 8.66], [0.83, 5.42, 8.98], [2.5, 3.9, 10.09], [0.83, 1.1, 10.22], [2.5, 1.49, 11.19], [0.83, 4.29, 12.08], [2.5, 4.61, 13.1], [0.83, 1.78, 13.11], [2.5, 0.29, 14.37], [2.5, 3.19, 14.54], [0.83, 4.68, 15.8], [2.5, 1.71, 15.81], [0.83, 1.39, 16.83], [2.5, 4.4, 17.74], [0.83, 4.08, 18.76], [2.5, 1.11, 18.77], [0.83, 2.61, 20.03], [0.83, 5.5, 20.2], [2.5, 4.01, 21.45], [0.83, 1.18, 21.47], [2.5, 1.5, 22.49], [0.83, 4.34, 23.35], [2.5, 4.61, 24.34], [0.83, 1.81, 24.57], [2.49, 0.25, 26.01], [2.5, 3.21, 25.76], [0.83, 4.82, 26.91], [2.5, 1.91, 27.54], [0.83, 2.72, 28.15], [2.5, 10.2, 6.66], [0.83, 9.73, 7.36], [2.5, 6.67, 7.61], [0.83, 8.23, 8.66], [0.83, 11.21, 8.98], [2.5, 9.69, 10.09], [0.83, 6.9, 10.22], [2.5, 7.28, 11.19], [0.83, 10.08, 12.08], [2.5, 10.4, 13.1], [0.83, 7.57, 13.11], [2.5, 6.08, 14.37], [2.5, 8.98, 14.54], [0.83, 10.47, 15.8], [2.5, 7.5, 15.81], [0.83, 7.18, 16.83], [2.5, 10.19, 17.74], [0.83, 9.87, 18.76], [2.5, 6.9, 18.77], [0.83, 8.4, 20.03], [0.83, 11.29, 20.2], [2.5, 9.8, 21.45], [0.83, 6.98, 21.47], [2.5, 7.3, 22.49], [0.83, 10.09, 23.33], [2.5, 10.41, 24.34], [0.83, 7.61, 24.36], [2.5, 6.13, 25.59], [2.5, 9.0, 25.75], [0.84, 10.3, 27.07], [2.5, 7.51, 27.03], [0.83, 7.43, 27.92], [2.5, 15.99, 6.66], [0.83, 15.52, 7.36], [2.5, 12.47, 7.61], [0.83, 14.02, 8.66], [0.83, 17.01, 8.98], [2.5, 15.48, 10.09], [0.83, 12.69, 10.22], [2.5, 13.07, 11.19], [0.83, 15.87, 12.08], [2.5, 16.19, 13.1], [0.83, 13.37, 13.11], [2.5, 11.87, 14.37], [2.5, 14.77, 14.54], [0.83, 16.26, 15.8], [2.5, 13.29, 15.81], [0.83, 12.97, 16.83], [2.5, 15.98, 17.74], [0.83, 15.66, 18.76], [2.5, 12.69, 18.77], [0.83, 14.19, 20.03], [0.83, 17.08, 20.2], [2.5, 15.59, 21.45], [0.83, 12.77, 21.47], [2.5, 13.09, 22.49], [0.83, 15.95, 23.53], [2.5, 16.28, 24.51], [0.83, 13.34, 24.43], [2.49, 11.87, 25.56], [2.49, 14.75, 25.93], [0.83, 16.08, 27.11], [2.5, 13.16, 27.1], [0.83, 12.54, 27.84], [2.5, 15.14, 46.9], [0.83, 15.95, 47.1], [0.83, 12.76, 45.54], [2.5, 13.8, 45.51], [2.49, 14.93, 43.89], [0.83, 15.99, 43.91], [0.83, 12.75, 42.31], [2.49, 13.81, 42.31], [2.49, 14.92, 40.7], [0.83, 15.98, 40.7], [0.83, 12.75, 39.1], [2.49, 13.81, 39.1], [2.49, 14.92, 37.5], [0.83, 15.98, 37.5], [0.83, 12.75, 35.9], [2.49, 13.81, 35.9], [2.5, 14.89, 34.32], [0.83, 15.95, 34.36], [0.83, 12.73, 32.68], [2.5, 13.81, 32.71], [2.5, 15.0, 31.18], [0.83, 16.04, 31.29], [0.83, 13.14, 29.6], [2.5, 14.16, 29.48], [2.5, 2.11, 46.9], [0.83, 2.92, 47.1], [0.83, 17.11, 45.54], [2.5, 0.77, 45.51], [2.49, 1.9, 43.89], [0.83, 2.96, 43.91], [0.83, 17.09, 42.31], [2.49, 0.78, 42.31], [2.49, 1.89, 40.7], [0.83, 2.95, 40.7], [0.83, 17.09, 39.1], [2.49, 0.78, 39.1], [2.49, 1.89, 37.5], [0.83, 2.95, 37.5], [0.83, 17.09, 35.9], [2.49, 0.78, 35.9], [2.49, 1.93, 34.34], [0.83, 2.96, 34.32], [0.83, 17.12, 32.87], [2.49, 0.78, 32.78], [2.5, 1.88, 31.18], [0.83, 2.83, 31.2], [0.83, 17.3, 29.93], [2.5, 0.65, 29.42], [2.5, 6.45, 46.9], [0.83, 7.27, 47.1], [0.83, 4.08, 45.54], [2.5, 5.11, 45.51], [2.49, 6.24, 43.89], [0.83, 7.31, 43.91], [0.83, 4.06, 42.31], [2.49, 5.13, 42.31], [2.49, 6.24, 40.7], [0.83, 7.3, 40.7], [0.83, 4.06, 39.1], [2.49, 5.13, 39.1], [2.49, 6.24, 37.5], [0.83, 7.3, 37.5], [0.83, 4.06, 35.9], [2.49, 5.13, 35.9], [2.49, 6.25, 34.27], [0.83, 7.32, 34.27], [0.83, 4.08, 32.73], [2.5, 5.12, 32.67], [2.5, 6.15, 30.95], [0.83, 7.23, 31.04], [0.83, 3.92, 29.63], [2.5, 4.9, 29.45], [2.5, 10.8, 46.9], [0.83, 11.61, 47.1], [0.83, 8.42, 45.54], [2.5, 9.46, 45.51], [2.49, 10.59, 43.89], [0.83, 11.65, 43.91], [0.83, 8.41, 42.31], [2.49, 9.47, 42.31], [2.49, 10.58, 40.7], [0.83, 11.64, 40.7], [0.83, 8.41, 39.1], [2.49, 9.47, 39.1], [2.49, 10.58, 37.5], [0.83, 11.64, 37.5], [0.83, 8.41, 35.9], [2.49, 9.47, 35.9], [2.49, 10.56, 34.25], [0.83, 11.63, 34.28], [0.83, 8.41, 32.62], [2.5, 9.5, 32.6], [2.5, 10.64, 30.92], [0.83, 11.75, 30.99], [0.83, 8.44, 29.54], [2.5, 9.49, 29.36]], "relaxed_positions_A": [[2.5, 4.41, 6.66], [0.83, 3.94, 7.36], [2.5, 0.88, 7.61], [0.83, 2.44, 8.66], [0.83, 5.42, 8.98], [2.5, 3.9, 10.09], [0.83, 1.1, 10.22], [2.5, 1.49, 11.19], [0.83, 4.29, 12.08], [2.5, 4.61, 13.1], [0.83, 1.78, 13.11], [2.5, 0.29, 14.37], [2.5, 3.19, 14.54], [0.83, 4.68, 15.8], [2.5, 1.71, 15.81], [0.83, 1.39, 16.83], [2.5, 4.4, 17.74], [0.83, 4.08, 18.76], [2.5, 1.11, 18.77], [0.83, 2.61, 20.03], [0.83, 5.5, 20.2], [2.5, 4.01, 21.45], [0.83, 1.18, 21.47], [2.5, 1.5, 22.49], [0.83, 4.33, 23.35], [2.5, 4.6, 24.34], [0.83, 1.81, 24.56], [2.5, 0.26, 26.02], [2.5, 3.21, 25.77], [0.83, 4.83, 26.92], [2.5, 1.92, 27.52], [0.83, 2.71, 28.15], [2.5, 10.2, 6.66], [0.83, 9.73, 7.36], [2.5, 6.67, 7.61], [0.83, 8.23, 8.66], [0.83, 11.21, 8.98], [2.5, 9.69, 10.09], [0.83, 6.9, 10.22], [2.5, 7.28, 11.19], [0.83, 10.08, 12.08], [2.5, 10.4, 13.1], [0.83, 7.57, 13.11], [2.5, 6.08, 14.37], [2.5, 8.98, 14.54], [0.83, 10.47, 15.8], [2.5, 7.5, 15.81], [0.83, 7.18, 16.83], [2.5, 10.19, 17.74], [0.83, 9.87, 18.76], [2.5, 6.9, 18.77], [0.83, 8.4, 20.03], [0.83, 11.29, 20.2], [2.5, 9.8, 21.45], [0.83, 6.98, 21.47], [2.5, 7.3, 22.49], [0.83, 10.09, 23.32], [2.5, 10.41, 24.33], [0.83, 7.61, 24.35], [2.5, 6.12, 25.59], [2.5, 8.99, 25.74], [0.83, 10.3, 27.06], [2.5, 7.52, 27.02], [0.83, 7.44, 27.92], [2.5, 15.99, 6.66], [0.83, 15.52, 7.36], [2.5, 12.47, 7.61], [0.83, 14.02, 8.66], [0.83, 17.01, 8.98], [2.5, 15.48, 10.09], [0.83, 12.69, 10.22], [2.5, 13.07, 11.19], [0.83, 15.87, 12.08], [2.5, 16.19, 13.1], [0.83, 13.37, 13.11], [2.5, 11.87, 14.37], [2.5, 14.77, 14.54], [0.83, 16.26, 15.8], [2.5, 13.29, 15.81], [0.83, 12.97, 16.83], [2.5, 15.98, 17.74], [0.83, 15.66, 18.76], [2.5, 12.69, 18.77], [0.83, 14.19, 20.03], [0.83, 17.08, 20.2], [2.5, 15.59, 21.45], [0.83, 12.77, 21.47], [2.5, 13.09, 22.49], [0.83, 15.94, 23.53], [2.5, 16.27, 24.51], [0.83, 13.33, 24.42], [2.5, 11.86, 25.57], [2.5, 14.75, 25.94], [0.83, 16.08, 27.11], [2.5, 13.15, 27.1], [0.83, 12.53, 27.84], [2.5, 15.14, 46.91], [0.83, 15.95, 47.11], [0.83, 12.76, 45.55], [2.5, 13.8, 45.52], [2.5, 14.93, 43.89], [0.83, 15.99, 43.92], [0.83, 12.75, 42.31], [2.5, 13.81, 42.31], [2.5, 14.92, 40.71], [0.83, 15.98, 40.71], [0.83, 12.75, 39.11], [2.5, 13.81, 39.11], [2.5, 14.92, 37.51], [0.83, 15.98, 37.51], [0.83, 12.75, 35.9], [2.5, 13.81, 35.9], [2.5, 14.89, 34.32], [0.83, 15.94, 34.36], [0.83, 12.72, 32.68], [2.5, 13.8, 32.72], [2.5, 14.99, 31.18], [0.83, 16.03, 31.29], [0.83, 13.13, 29.61], [2.5, 14.16, 29.49], [2.5, 2.11, 46.91], [0.83, 2.92, 47.11], [0.83, 17.1, 45.55], [2.5, 0.77, 45.52], [2.5, 1.9, 43.89], [0.83, 2.96, 43.92], [0.83, 17.09, 42.31], [2.5, 0.78, 42.31], [2.5, 1.89, 40.71], [0.83, 2.95, 40.71], [0.83, 17.09, 39.11], [2.5, 0.78, 39.11], [2.5, 1.89, 37.51], [0.83, 2.95, 37.51], [0.83, 17.09, 35.9], [2.5, 0.78, 35.9], [2.5, 1.93, 34.35], [0.83, 2.96, 34.32], [0.83, 17.12, 32.87], [2.5, 0.77, 32.79], [2.5, 1.87, 31.18], [0.83, 2.82, 31.21], [0.83, 17.31, 29.94], [2.5, 0.66, 29.43], [2.5, 6.45, 46.91], [0.83, 7.26, 47.11], [0.83, 4.07, 45.55], [2.5, 5.11, 45.52], [2.5, 6.24, 43.89], [0.83, 7.3, 43.92], [0.83, 4.06, 42.31], [2.5, 5.12, 42.31], [2.5, 6.23, 40.71], [0.83, 7.29, 40.71], [0.83, 4.06, 39.11], [2.5, 5.12, 39.11], [2.5, 6.23, 37.51], [0.83, 7.29, 37.51], [0.83, 4.06, 35.9], [2.5, 5.12, 35.9], [2.5, 6.24, 34.27], [0.83, 7.31, 34.27], [0.83, 4.08, 32.74], [2.5, 5.11, 32.67], [2.5, 6.14, 30.94], [0.83, 7.22, 31.05], [0.83, 3.91, 29.63], [2.5, 4.9, 29.46], [2.5, 10.79, 46.91], [0.83, 11.61, 47.11], [0.83, 8.42, 45.55], [2.5, 9.45, 45.52], [2.5, 10.58, 43.89], [0.83, 11.65, 43.92], [0.83, 8.4, 42.31], [2.5, 9.47, 42.31], [2.5, 10.58, 40.71], [0.83, 11.64, 40.71], [0.83, 8.4, 39.11], [2.5, 9.47, 39.11], [2.5, 10.58, 37.51], [0.83, 11.64, 37.51], [0.83, 8.4, 35.9], [2.5, 9.47, 35.9], [2.5, 10.55, 34.26], [0.83, 11.63, 34.29], [0.83, 8.4, 32.62], [2.5, 9.5, 32.6], [2.5, 10.63, 30.92], [0.83, 11.74, 31.0], [0.83, 8.43, 29.54], [2.5, 9.48, 29.36]], "largest_force_eV_per_A": 0.036}, "notes_on_the_results": {"warnings": ["The joined cell has rearranged, moving an atom of O in SrZnO₂ by 1.3 Å, and another search could end elsewhere."]}, "run_times": ["structure search with the learned potential PET-MAD and D3 (192 atoms): 432 s on 16 vCPUs (AMD EPYC).", "r²SCAN+rVV10 potentials and edges of a bulk crystal in our DFT code, 2 runs (2 to 16 atoms): 6 to 10 s each on 16 vCPUs (AMD EPYC, Intel Xeon).", "HSE06 band edges of a bulk crystal in our DFT code, 2 runs (2 to 16 atoms): 4 to 8 s each on 16 vCPUs (AMD EPYC).", "r²SCAN+rVV10 relaxation of a slab in our DFT code, 3 runs (96 to 192 atoms): 136 to 1,348 s each on 16 vCPUs (AMD EPYC, Intel Xeon).", "r²SCAN+rVV10 single point of a slab in our DFT code, 3 runs (96 to 192 atoms): 102 to 267 s each on 16 vCPUs (AMD EPYC, Intel Xeon)."]}